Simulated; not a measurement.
{"formula": "Fr3PoF8", "space_group": "I-42m", "property": "band gap", "method": {"name": "HSE06, without phonons or spin–orbit coupling", "program": "dft", "known_error": "We have no test on such magnets, and in our tests on 44 magnetic insulators of 3d metals HSE06 missed the measured gap by 0.7 eV on average."}, "notes": ["The least direct gap is taken within one spin.", "Spin–orbit coupling, which is left out, may narrow or close this gap.", "In our tests on 27 insulators with polonium, it took 0.7 eV off the gap in the median, and up to 1.5.", "HSE06 with spin–orbit coupling isn't set up here for magnets.", "Coordinates of k are in the reciprocal axes of the conventional cell.", "The remaining notes are on the crystal's structure and ground state.", "Nearly all the compounds of Fr and Po from which the hull is built are copies of like elements' compounds, so a missing competing phase is likelier than usual.", "Without a U, r²SCAN can turn an insulating oxide or halide with moments into a metal.", "r²SCAN can give a metal moments that are too large, or that the real one lacks, and can choose the wrong order."], "caution": "The crystal's structure or ground state is in some doubt; see the notes after the results.", "structure": {"cell": {"a": 7.417, "c": 9.447}, "sites": [["Fr", "2a", 0, 0, 0], ["Fr", "4d", 0, 0.5, 0.25], ["Po", "2b", 0, 0, 0.5], ["F", "8i", 0.1207, 0.1207, 0.3133], ["F", "8i", 0.1968, 0.1968, 0.5646]], "relaxed_in": "r²SCAN", "starting_structure": "a guess, made by putting other elements into another crystal's structure, with its cell estimated from like compounds, by learned potentials and a fit to DFT's volumes"}, "values": {"band_gap_eV": 0.86, "gap_type": "between opposite spins", "valence_top_at": "zone-boundary point k = (0, 0, 1)", "conduction_bottom_at": "Γ", "least_direct_gap_eV": 2.36, "least_direct_gap_at": "Γ", "band_gap_with_spin_orbit_eV": null, "sizes_of_the_largest_moments_within_atomic_spheres_μB": {"Po": 0.14, "F": 0.1}}, "ground_state": {"method": "r²SCAN", "program": "dft", "energy_above_hull_meV_per_atom": 0, "band_gap_eV": 0.0, "band_gap_with_spin_orbit_eV": 0.0, "magnetic_order": "ferromagnetic", "kind_of_order_is_decided_in_this_method": false}, "notes_on_the_results": {"notes": ["The valence top is in the majority spin, and the conduction bottom in the other.", "The structure was relaxed as a metal's, since r²SCAN leaves it no gap.", "The remaining notes are on the crystal's structure and ground state.", "The magnetic order is undecided, since a rougher run with opposed spins, which are slight within the atomic spheres, ended near or below parallel spins and wasn't followed up."]}, "run_times": {"this_property": ["HSE06 single point with band energies, 2 runs (12 atoms, 75 k-points, spin-polarised): 2.8 min (bands at 3 k-points) and 2.9 min (bands at 4 k-points) on 32 vCPUs (Intel Xeon)."]}}